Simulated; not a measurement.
{"material": "P2₁3 FeSi(100) on Fm-3m LaAs(100)", "family": "junctions of semiconductors and insulators", "design": {"substrate": "LaAs", "film": "FeSi", "fit": 1}, "method": "Our DFT code. r²SCAN+rVV10 with PAW at 480 eV and a dipole correction, on two stoichiometric slabs that meet at one interface, in vacuum. A metal's slab is about 12 Å thick, and another's about 18 to 22 Å, or less in the densest crystals. The learned potential PET-MAD, with D3, thins the strained film, relaxes each slab's far face, and searches the placings of a few stored endings. It moves a magnetic metal, and some other magnets, only as a whole, and those thin as a usual metal does. For up to three pairs of endings, DFT then relaxes up to 6 Å on each side of the interface, with the rest of the film rigid, and the same atoms of each slab alone. The values are those of the pair with the highest work of separation less the cost of its two cuts, which is the potential's less what the bare slabs gain in DFT. Band edges are the unstrained bulk crystals' in HSE06, plus spin–orbit shifts from r²SCAN in VASP where an element is as heavy as Cu (in a magnet, only with Se, Br, Te or I). They are lined up by the atoms' potentials in each slab's middle, and followed to the interface along any field there. Where a metal's carriers enter r²SCAN's own bands, they are read just behind the relaxed atoms. The crystals were relaxed once beforehand in VASP's r²SCAN+rVV10, and PET-MAD ranked their faces.", "check_against_measurements": {"summary": "The valence offsets were compared with published measurements on 103 pairs, whatever face was measured, and the conduction offsets on 40, many of them derived from measured gaps. They were 0.91 and 0.93 eV off (root mean square). Half of the valence offsets were within 0.38 eV, but 19 missed by over 1 eV, and the worst by 3.9 eV. Sorted afterwards, those with a face that is said to be made neutral by a partly filled plane, or with a warning of a field, did no better than predicting no change, and those with a gap of over 6 eV were about 1.2 eV off. The work and the dipole are unchecked. About a fifth of the library was added after this comparison: most of its magnets, ordered alloys and semimetals, every crystal of over 24 atoms, and those with Pr, Nd or a noble gas.", "properties": {"valence offset": {"bar": "missed, with a mean error in a change of 0.92 eV, against a bar of 0.35 and 1.76 for predicting no change", "least_change_taken_as_resolved": "0.95 eV"}, "conduction offset": {"bar": "missed, with a mean error in a change of 0.70 eV, against a bar of 0.35 and 1.42 for predicting no change", "least_change_taken_as_resolved": "0.95 eV"}}}, "known_limit": "Our DFT code often warns that a k-mesh, which is shifted off Γ, lacks the crystal's symmetry. For 107 bulk crystals with that warning, the HSE06 gaps were within 0.1 eV of VASP's. Its effect on the slabs is untested.", "no_result": "LaAs has no gap in HSE06 with spin–orbit coupling.", "run_times": ["r²SCAN+rVV10 potentials and edges of a bulk crystal in our DFT code, 2 runs (2 to 8 atoms): 5 to 6 s each on 16 vCPUs (AMD EPYC).", "HSE06 band edges of a bulk crystal in our DFT code, 2 runs (2 to 8 atoms): 5 to 10 s each on 16 vCPUs (AMD EPYC).", "structure search with the learned potential PET-MAD and D3 (60 atoms): 83 s on 16 vCPUs (Intel Xeon)."]}